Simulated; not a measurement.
{"film": "amorphous In–Ga–Zn oxide (In:Ga:Zn = 2:3:1)", "defect": "an added H₂ molecule", "series": "H₂ molecules in amorphous In–Ga–Zn oxide (In:Ga:Zn = 2:3:1), from site to site", "method": "Plane-wave PAW DFT in our DFT code, at the one k-point (¼, ¼, ¼) and at the film's own fixed lattice. r²SCAN found the structures, with the middle of a smooth cutoff at 330 eV in the searches and then at 540 eV. HSE06, DD-PBE0 and HISS are single points at those structures, at 510 eV. DD-PBE0 has 1/ε∞ = 0.282 of exact exchange, by the film's calculated ε∞, and HISS is a double range-separated hybrid. An even number of electrons was relaxed without spin, and then tested for a lower magnetic state in r²SCAN, but in the hybrids only at saddles with a narrow gap. \"HSE06, relaxed\" is no single point, but has each structure converged again in HSE06. At each charge DFT relaxed starting structures about the site, and for a full shell that stayed there a learned potential proposed more. The lowest form at the site was taken, which needn't be the lowest in the cell. Where hops were searched, it then settled, step by step, into any lower minimum that it reaches with its electrons kept, either over less than 0.2 eV or, if that minimum is no hop away, by a way no higher than its lowest hop. Values are for the settled form unless they say otherwise. Only intact H₂ was searched, and a split pair may lie lower. Its turning is treated as a harmonic vibration, which is crude in a wide void. A hop moves an O or H by over 1.5 Å to another site, or changes what an H is bonded to. It keeps any trapped electrons at every minimum and saddle on its way, and in r²SCAN has a barrier back of at least 0.15 eV. Its barrier is r²SCAN's highest saddle over the start, with no zero-point energy or correction for images. Where it has several, those within 0.1 eV of that one were tested too, and some lower ones, as where its prefactor is large. Its rate adds the waiting time over any of them that lengthens the wait by a quarter or more in some method. An untested one may still be the slowest. A rate is along that one way, and counts no time in any minimum but the start. A hop's end may fall further. A single hop may be undone, so these aren't the activation energies of diffusion. Climbing-image nudged elastic bands (NEBs) ran towards the likeliest neighbouring minima. A saddle was sought at each hump, and any that converged was relaxed down both sides, until saddles, or NEBs with no hump, joined the two ends, or a few rounds had run. The lowest hops found are given, with each sort of end in turn. Rates are from harmonic transition-state theory with quantum modes and no thermal expansion, times Skodje and Truhlar's tunnelling factor for a parabolic barrier. A prefactor is one saddle's rate divided by exp(−barrier/kT), so it includes the zero-point energy, which the barrier leaves out. Every method's rate has r²SCAN's prefactor, in which any other mode within 15 cm⁻¹ of zero counts as 15. The modes are the whole cell's, at the lower cutoff. Structures and charges are r²SCAN's. In, Ga and Zn count as bonded to O within 2.65, 2.35 and 2.5 Å, and to H within 2.45, 2.2 and 2.25. A bond to O is broken or made if it passes that by 0.15 Å on both sides. Coordinates are in Å from the O, the vacant site, the H or the middle of two H.", "film's_making": "The film is modelled by 8 cubic, periodic and stoichiometric cells of 174 atoms, with no surface and no hydrogen of their own. A learned potential cooled each from a melt, at 10 K/ps from 1,900 to 700 K, at no pressure. r²SCAN relaxed the cells to zero pressure, though a cube keeps a shear stress of about 1 GPa, and aged them: it put a vacancy (neutral, and +2) or a proton at each O, or a hydride beside each metal atom, relaxed, undid that and relaxed again, and kept any form that was over 0.04 eV lower with no O–O or metal–metal bond. A wider search can still find lower ones. A sputtered or ALD film isn't made so, and its structure may differ.", "known_errors": "At 34 sites r²SCAN's search was repeated with twice the effort and another seed. Of their 50 lowest barriers, 37 stayed within 0.05 eV. The rest moved by a median of 24%, and three several-fold, mostly as the defect began in another form. At the full cutoff and with opposite finite differences, 12 hops' r²SCAN prefactors moved by 0.08 of a decade (root mean square; 20%), but the harmonic approximation itself wasn't tested. Converged again in cells eight times as large, in r²SCAN at the lower cutoff, 61 barriers moved by 0.10 eV (root mean square; 12% of their mean), and most where the defect rearranges the film widely. Nine more had saddles whose filled level lay over r²SCAN's conduction edge or within 0.3 eV of it, and at least four of those ionised. Even with their electrons kept at the defect, the nine fell by 25% on average (17% in HSE06 at those structures), and two by over 75%. At the same structures, 31 r²SCAN barriers differed in VASP by 0.05 eV (root mean square; 6%). Against the RPA at the same structures, 36 barriers of defects with H were on average 12% lower in r²SCAN, and 7 to 8% in HSE06 and DD-PBE0, while HISS's scattered by 12%. For 24 of bare vacancies, the root mean square difference was 5% in HSE06 and DD-PBE0, 10% in r²SCAN and 14% in HISS.", "lab_check": "We found no measured barrier or rate that is known to be this defect's, so these values are unchecked. Models of films' anneals and transistors' drift that were built on like calculations have missed their tests against measurements.", "cell": {"atoms": "In24 Ga36 Zn12 O102", "side_Å": 13.04, "film's_density_g/cm³": 5.81}, "site": "cell 4, site 130, an O that was chosen beside its cell's widest void", "charges": [{"charge": "0", "start": {"hydrogen_is": "H₂", "hydrogen": [{"nearest_O_Å": 2.414, "other_H_Å": 0.748, "Bader_charge_e": -0.04}, {"nearest_O_Å": 2.156, "other_H_Å": 0.748, "Bader_charge_e": 0.02}]}, "search": "33 relaxations at neighbouring places, 22 NEBs and 27 saddles", "hops": [{"hop": "from H₂ to one H on metal and a hydroxyl", "saddles_on_the_way": 1, "H_moves_Å": [3.47, 1.97], "film's_change": {"furthest_move": "Ga by 0.49 Å", "bonds_broken": "1 Ga–O"}, "saddle": {"its_unstable_mode_moves_most": "H", "hydrogen": [{"nearest_O_Å": 2.235, "its_metals": "In at 1.99 Å (5 O)", "other_H_Å": 0.879, "Bader_charge_e": -0.34}, {"nearest_O_Å": 1.359, "next_O_Å": 2.56, "between_those_O_Å": 2.83, "nearest_O's_metals": "Ga at 1.87 Å (5 O), Ga at 1.90 Å (5 O), Ga at 2.31 Å (5 O)", "its_metals": "In at 2.42 Å (5 O)", "other_H_Å": 0.879, "Bader_charge_e": 0.35}], "atoms_within_3.5_Å_of_the_moving_H_xyz": "H 0.00 0.00 0.00; H -0.26 0.59 0.60; O 0.53 -0.87 -0.90; In -2.25 0.64 0.63; O 0.44 -1.81 1.76; Ga -0.95 -1.51 -1.85; Ga 1.92 0.07 -1.80; Ga 1.94 -1.83 0.66; O -1.83 2.09 -0.87; O 0.92 1.58 -2.36; O -2.54 -0.39 -1.52; O -1.48 0.78 2.58; O 3.03 -0.63 -0.31; O -1.86 -2.61 -0.60; In 0.07 -0.38 3.36", "imaginary_wavenumber_cm⁻¹": 519}, "end": {"hydrogen_is": "one H on metal and a hydroxyl", "hydrogen": [{"nearest_O_Å": 2.379, "its_metals": "In at 1.73 Å (4 O)", "other_H_Å": 2.076, "Bader_charge_e": -0.36}, {"nearest_O_Å": 0.977, "next_O_Å": 1.9, "between_those_O_Å": 2.85, "nearest_O's_metals": "Ga at 1.89 Å (5 O), Ga at 1.96 Å (5 O)", "other_H_Å": 2.076, "Bader_charge_e": 0.62}]}, "end_over_the_start_eV": {"r²SCAN": -0.04, "HSE06": -0.21, "DD-PBE0": -0.25, "HISS": -0.35, "HSE06, relaxed": -0.21}, "barrier_eV": {"r²SCAN": 0.46, "HSE06": 0.41, "DD-PBE0": 0.4, "HISS": 0.39, "HSE06, relaxed": 0.41}, "barrier's_range_across_methods": {"eV": 0.07, "percent_of_their_mean": 17}, "repeats": [{"method": "Exact exchange with RPA correlation in our DFT code, on r²SCAN's orbitals, with a screening cutoff of 200 eV and at the same k-point and structures. The program warns of so coarse a mesh, but in one InGaZnO₄ cell a 2×2×2 one moved a level and two barriers by under 0.01 eV (about 1% of a barrier).", "barrier_eV": 0.63}], "zero-point_change_eV": 0.03, "rates": {"100 °C": {"prefactor_THz": 0.91, "log10_of_the_rate_per_second": {"r²SCAN": 5.8, "HSE06": 6.4, "DD-PBE0": 6.5, "HISS": 6.7, "HSE06, relaxed": 6.4}, "range_in_decades": 0.9, "H's_rate_over_D's": 1.8}, "250 °C": {"prefactor_THz": 0.77, "log10_of_the_rate_per_second": {"r²SCAN": 7.5, "HSE06": 7.9, "DD-PBE0": 8.0, "HISS": 8.2, "HSE06, relaxed": 7.9}, "range_in_decades": 0.7, "H's_rate_over_D's": 1.8}, "400 °C": {"prefactor_THz": 0.65, "log10_of_the_rate_per_second": {"r²SCAN": 8.4, "HSE06": 8.7, "DD-PBE0": 8.8, "HISS": 8.9, "HSE06, relaxed": 8.7}, "range_in_decades": 0.5, "H's_rate_over_D's": 1.7}}}, {"hop": "from H₂ to one H on metal and a hydroxyl", "saddles_on_the_way": 1, "H_moves_Å": [2.15, 1.45], "film's_change": {"furthest_move": "O by 0.33 Å"}, "saddle": {"its_unstable_mode_moves_most": "H", "hydrogen": [{"nearest_O_Å": 1.283, "next_O_Å": 2.54, "between_those_O_Å": 2.98, "nearest_O's_metals": "Zn at 2.00 Å (4 O), Zn at 2.01 Å (4 O), In at 2.09 Å (5 O)", "other_H_Å": 0.954, "Bader_charge_e": 0.37}, {"nearest_O_Å": 2.228, "its_metals": "Ga at 1.90 Å (5 O)", "other_H_Å": 0.954, "Bader_charge_e": -0.42}], "atoms_within_3.5_Å_of_the_moving_H_xyz": "H 0.00 0.00 0.00; H -0.13 0.14 -0.93; O -0.03 -0.08 1.28; Zn 0.69 1.79 1.21; Ga -0.26 -1.60 -1.70; In -2.08 -0.43 1.07; Zn 1.03 -1.77 1.47; O 1.05 -2.27 -0.43; O -1.78 -1.80 -0.54; O 2.64 0.40 0.31; O 1.21 2.50 -0.76; In 2.14 1.01 -1.84; O -0.90 2.84 0.70; O 1.17 -0.71 -2.82", "imaginary_wavenumber_cm⁻¹": 694}, "end": {"hydrogen_is": "one H on metal and a hydroxyl", "hydrogen": [{"nearest_O_Å": 1.006, "next_O_Å": 2.46, "between_those_O_Å": 2.98, "nearest_O's_metals": "Zn at 2.10 Å (4 O), Zn at 2.11 Å (4 O), In at 2.14 Å (5 O)", "other_H_Å": 1.413, "Bader_charge_e": 0.55}, {"nearest_O_Å": 2.379, "its_metals": "Ga at 1.73 Å (5 O)", "other_H_Å": 1.413, "Bader_charge_e": -0.52}]}, "end_over_the_start_eV": {"r²SCAN": 0.47, "HSE06": 0.41, "DD-PBE0": 0.42, "HISS": 0.51}, "barrier_eV": {"r²SCAN": 0.65, "HSE06": 0.65, "DD-PBE0": 0.67, "HISS": 0.77, "HSE06, relaxed": 0.66}, "barrier's_range_across_methods": {"eV": 0.12, "percent_of_their_mean": 18}, "zero-point_change_eV": -0.01, "rates": {"100 °C": {"prefactor_THz": 2.5, "log10_of_the_rate_per_second": {"r²SCAN": 3.7, "HSE06": 3.6, "DD-PBE0": 3.4, "HISS": 2.0, "HSE06, relaxed": 3.5}, "range_in_decades": 1.6, "H's_rate_over_D's": 2.2}, "250 °C": {"prefactor_THz": 1.4, "log10_of_the_rate_per_second": {"r²SCAN": 5.9, "HSE06": 5.9, "DD-PBE0": 5.7, "HISS": 4.8, "HSE06, relaxed": 5.8}, "range_in_decades": 1.2, "H's_rate_over_D's": 2.0}, "400 °C": {"prefactor_THz": 0.97, "log10_of_the_rate_per_second": {"r²SCAN": 7.2, "HSE06": 7.1, "DD-PBE0": 7.0, "HISS": 6.2, "HSE06, relaxed": 7.1}, "range_in_decades": 0.9, "H's_rate_over_D's": 1.9}}, "notes": ["At the end, relaxing in HSE06 led to another structure, with a move of 0.6 Å, so that has no value."]}, {"hop": "H₂ moves to another place", "saddles_on_the_way": 2, "H_moves_Å": [3.55, 3.77], "film's_change": {"furthest_move": "O by 1.56 Å", "move_over_0.5_Å": "7 O, 3 Zn, 1 In and 1 Ga", "bonds_broken": "3 In–O and 3 Zn–O", "bonds_made": "3 In–O, 2 Ga–O and 4 Zn–O"}, "saddle": {"its_unstable_mode_moves_most": "H", "hydrogen": [{"nearest_O_Å": 2.147, "other_H_Å": 0.744, "Bader_charge_e": -0.02}, {"nearest_O_Å": 2.328, "other_H_Å": 0.744, "Bader_charge_e": 0.0}], "atoms_within_3.5_Å_of_the_moving_H_xyz": "H 0.00 0.00 0.00; H -0.11 -0.74 -0.01; O -0.82 0.38 2.14; O 2.33 0.33 0.27; O 0.38 -0.55 -2.52; O 0.94 2.45 -0.76; In 1.81 0.94 -1.85; Ga -1.15 -1.59 -1.93; Zn 0.10 2.15 1.75; In -2.56 -0.20 1.13; O -0.68 -2.75 -0.47; Zn 0.25 -1.06 2.73; O -2.71 -1.14 -0.78; O -1.20 3.12 0.74", "imaginary_wavenumber_cm⁻¹": 204}, "end": {"hydrogen_is": "H₂", "hydrogen": [{"nearest_O_Å": 2.045, "its_metals": "Zn at 2.15 Å (3 O)", "other_H_Å": 0.762, "Bader_charge_e": -0.04}, {"nearest_O_Å": 1.951, "its_metals": "Zn at 2.16 Å (3 O)", "other_H_Å": 0.762, "Bader_charge_e": 0.03}]}, "end_over_the_start_eV": {"r²SCAN": 0.81, "HSE06": 0.91, "DD-PBE0": 0.95, "HISS": 1.16, "HSE06, relaxed": 0.89}, "barrier_eV": {"r²SCAN": 0.98, "HSE06": 1.1, "DD-PBE0": 1.14, "HISS": 1.38, "HSE06, relaxed": 1.09}, "barrier's_range_across_methods": {"eV": 0.4, "percent_of_their_mean": 35}, "zero-point_change_eV": -0.04, "rates": {"100 °C": {"prefactor_THz": 28.0, "log10_of_the_rate_per_second": {"r²SCAN": 0.2, "HSE06": -1.4, "DD-PBE0": -2.0, "HISS": -5.2, "HSE06, relaxed": -1.2}, "range_in_decades": 5.4, "H's_rate_over_D's": 1.3}, "250 °C": {"prefactor_THz": 23.0, "log10_of_the_rate_per_second": {"r²SCAN": 3.9, "HSE06": 2.8, "DD-PBE0": 2.3, "HISS": 0.1, "HSE06, relaxed": 2.9}, "range_in_decades": 3.9, "H's_rate_over_D's": 1.3}, "400 °C": {"prefactor_THz": 21.0, "log10_of_the_rate_per_second": {"r²SCAN": 6.0, "HSE06": 5.1, "DD-PBE0": 4.7, "HISS": 3.0, "HSE06, relaxed": 5.2}, "range_in_decades": 3.0, "H's_rate_over_D's": 1.3}}}]}], "note_on_the_runs": "A run of rough relaxations has up to four, with the time of all and the steps of the longest.", "run_times": ["rough r²SCAN relaxations of a search, in our DFT code, 9 runs (176 atoms): 247 to 1,320 s each on 4 vCPUs (AMD EPYC).", "rough r²SCAN bands, with their saddles and descents, in our DFT code, 18 runs (176 atoms): 754 to 3,332 s each on 8 vCPUs (AMD EPYC, Intel Xeon).", "rough r²SCAN bands, with their saddles and descents, in our DFT code, 4 runs (176 atoms): 1,526 to 4,668 s each on 4 vCPUs (AMD EPYC, Intel Xeon).", "r²SCAN saddle search and single point, in our DFT code, 3 runs (176 atoms): 233 to 479 s each on 8 vCPUs (AMD EPYC, Intel Xeon).", "single points in HSE06, DD-PBE0, HISS, with the search for lower states, in our DFT code, 6 runs (176 atoms): 43 to 76 s each on one H100.", "HSE06 saddle search and single point, in our DFT code, 3 runs (176 atoms): 32 to 39 s each on one H100.", "r²SCAN relaxation and single point, in our DFT code, 3 runs (176 atoms): 200 to 589 s each on 8 vCPUs (AMD EPYC, Intel Xeon).", "HSE06 relaxation and single point, in our DFT code, 3 runs (176 atoms): 24 to 42 s each on one H100.", "the whole cell's rough r²SCAN force constants, by finite differences, in our DFT code, 4 runs (176 atoms): 209 to 241 s each on one H100.", "single point with r²SCAN, then the RPA, in our DFT code, 2 runs (176 atoms): 97 to 101 s each on one H100."]}